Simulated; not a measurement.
{"material": "P3₁21 Se(10-10) on Fm-3m Xe(111)", "family": "junctions of semiconductors and insulators", "design": {"substrate": "Xe", "film": "Se", "fit": 1}, "method": "One abrupt interface between two stoichiometric slabs in vacuum, at 0 K, with the film strained to the substrate. Indices are on the axes of each space group's standard setting. Each crystal was relaxed beforehand in r²SCAN+rVV10 in VASP. The learned potential PET-MAD ranked its faces and endings, and with D3 chose the arrangement, and but for magnetic metals and some other magnets set the film's thinning and inner displacements and each slab's far face, which DFT holds as they are. r²SCAN+rVV10 in our DFT code (PAW, 480 eV, dipole correction) relaxed up to 6 Å on each side of the interface, and the same atoms of each slab alone, for up to three pairs of endings. The values are those of the pair with the highest work of separation less the cost of its two cuts, which is the potential's less what the bare slabs gain in DFT. Band edges are those of the unstrained bulk crystals in HSE06, plus any spin–orbit shift from r²SCAN in VASP, lined up by the atoms' potentials in each slab's middle, and followed to the interface along any field there.", "check_against_measurements": {"summary": "The valence offsets were compared with published measurements on 103 pairs, whatever face was measured, and the conduction offsets on 40, many of them derived from measured gaps. They were 0.91 and 0.93 eV off (root mean square). Half of the valence offsets were within 0.38 eV, but 19 missed by over 1 eV, and the worst by 3.9 eV. Sorted afterwards, those with a face that is said to be made neutral by a partly filled plane, or with a warning of a field, did no better than predicting no change, and those with a gap of over 6 eV were about 1.2 eV off. The work and the dipole are unchecked. About a fifth of the library was added after this comparison: most of its magnets, ordered alloys and semimetals, every crystal of over 24 atoms, and those with Pr, Nd or a noble gas.", "properties": {"valence offset": {"bar": "missed, with a mean error in a change of 0.92 eV, against a bar of 0.35 and 1.76 for predicting no change", "least_change_taken_as_resolved": "0.95 eV"}, "conduction offset": {"bar": "missed, with a mean error in a change of 0.70 eV, against a bar of 0.35 and 1.42 for predicting no change", "least_change_taken_as_resolved": "0.95 eV"}}}, "known_limit": "Our DFT code often warns that a k-mesh, which is shifted off Γ, lacks the crystal's symmetry. For 107 bulk crystals with that warning, the HSE06 gaps were within 0.1 eV of VASP's. Its effect on the slabs is untested.", "warnings": ["Nothing tests how far the two crystals would react in time, or whether this interface could be grown. Other faces, endings or oxygen contents can give very different values."], "substrate": {"formula": "Xe", "space_group": "Fm-3m", "lattice_lengths_A": [6.121, 6.121, 6.121], "face": "(111)", "cells_in_the_ending": 1, "outer_planes_before_relaxing": "Xe, Xe at 3.5 Å", "hse06_gap_eV": 6.97, "r2scan_rvv10_gap_without_spin_orbit_coupling_eV": 6.83, "spin_orbit_coupling_included": true, "bare_ionisation_energy_eV": 7.96, "bare_electron_affinity_eV": 0.99}, "film": {"formula": "Se", "space_group": "P3_121", "lattice_lengths_A": [4.312, 4.312, 5.031], "face": "(10-10)", "cells_in_the_ending": 1, "outer_planes_before_relaxing": "Se, Se at 0.9 Å, Se at 1.7 Å", "note": "The lattice lengths are the unstrained crystal's, and the bare levels the strained film's.", "hse06_gap_eV": 1.57, "r2scan_rvv10_gap_without_spin_orbit_coupling_eV": 1.09, "spin_orbit_coupling_included": true, "bare_ionisation_energy_eV": 5.42, "bare_electron_affinity_eV": 3.85}, "fit": "3 cells of Se(10-10) on 4 of Xe(111), with [1-210] along [10-1], in 64.9 Å² and 78 atoms; the film is strained by +0.4% and −0.7% in the plane and +0.6% along its normal", "values": {"valence_offset_eV": 2.62, "conduction_offset_eV": -2.77, "work_of_separation_J_per_m2": 0.14, "shortest_distance_across_A": 3.88, "interface_dipole_eV": 0.08, "alignment": "straddling (type I), with the lower conduction edge in Se and the higher valence edge in Se"}, "standard_errors": {}, "definitions": {"valence_offset_eV": "The film's valence edge less the substrate's.", "conduction_offset_eV": "The film's conduction edge less the substrate's.", "work_of_separation_J_per_m2": "The energy to part the interface into two relaxed slabs, with the film still strained.", "shortest_distance_across_A": "The shortest distance between an atom of the substrate and one of the film.", "interface_dipole_eV": "How far joining raises the film's levels against the substrate's, from where a common vacuum level puts them."}, "search": ["the learned potential PET-MAD, with D3's dispersion, relaxed 32 placings, and has a work of separation of 0.10 J/m² for this one", "Se ends, before relaxing and in one cell of its face, in Se, Se at 0.9 Å, Se at 1.7 Å", "Se is chiral, and the search may have laid it in either hand"], "other_endings": [], "bonding": "shortest distance across 3.88 Å (Se–Xe, the film's atom first); contacts within 1.17 times their covalent radii and 0.7 Å of both atoms' shortest: none", "structure": {"cell_A": [[4.328, 0.0, 0.0], [0.0, 14.993, 0.0], [0.0, 0.0, 56.0]], "symbols": "Xe Xe Xe Xe Xe Xe Xe Xe Xe Xe Xe Xe Xe Xe Xe Xe Xe Xe Xe Xe Xe Xe Xe Xe Se Se Se Se Se Se Se Se Se Se Se Se Se Se Se Se Se Se Se Se Se Se Se Se Se Se Se Se Se Se Se Se Se Se Se Se Se Se Se Se Se Se Se Se Se Se Se Se Se Se Se Se Se Se", "substrate_atoms": 24, "positions_from_the_learned_potential_A": [[2.16, 1.24, 6.85], [4.32, 2.5, 10.46], [2.16, 3.75, 14.07], [2.16, 1.25, 17.6], [0.09, 2.45, 21.25], [0.11, 14.81, 24.88], [4.32, 4.99, 6.85], [2.15, 6.25, 10.46], [0.0, 7.5, 14.07], [0.0, 5.0, 17.6], [2.24, 6.19, 21.29], [2.33, 3.58, 24.96], [2.16, 8.74, 6.85], [4.32, 9.99, 10.46], [2.16, 11.24, 14.07], [2.16, 8.75, 17.6], [0.05, 9.92, 21.11], [0.15, 7.39, 24.95], [4.32, 12.49, 6.85], [2.15, 13.74, 10.46], [0.0, 14.99, 14.07], [0.0, 12.49, 17.6], [2.21, 13.7, 21.17], [2.26, 11.11, 24.58], [0.36, 14.55, 49.15], [3.27, 12.86, 48.37], [0.38, 11.21, 47.45], [2.55, 14.46, 45.26], [1.11, 12.78, 44.42], [2.59, 11.11, 43.56], [0.42, 14.45, 41.51], [3.27, 12.78, 40.66], [0.42, 11.11, 39.8], [2.59, 14.45, 37.75], [1.11, 12.78, 36.9], [2.59, 11.11, 36.05], [0.42, 14.45, 34.0], [3.29, 12.79, 33.13], [0.4, 11.1, 32.29], [2.59, 14.38, 30.11], [1.15, 12.73, 29.21], [2.58, 11.01, 28.5], [0.36, 9.56, 49.15], [3.27, 7.86, 48.37], [0.38, 6.21, 47.45], [2.55, 9.46, 45.26], [1.11, 7.78, 44.42], [2.59, 6.12, 43.56], [0.42, 9.45, 41.51], [3.27, 7.78, 40.66], [0.42, 6.12, 39.8], [2.59, 9.45, 37.75], [1.11, 7.78, 36.9], [2.59, 6.12, 36.05], [0.42, 9.45, 34.0], [3.29, 7.78, 33.15], [0.41, 6.11, 32.29], [2.57, 9.37, 30.21], [1.1, 7.75, 29.26], [2.51, 6.06, 28.45], [0.36, 4.56, 49.15], [3.27, 2.86, 48.37], [0.38, 1.21, 47.45], [2.55, 4.46, 45.26], [1.11, 2.78, 44.42], [2.59, 1.12, 43.56], [0.42, 4.45, 41.51], [3.27, 2.78, 40.66], [0.42, 1.12, 39.8], [2.59, 4.45, 37.75], [1.11, 2.78, 36.9], [2.59, 1.12, 36.05], [0.42, 4.45, 34.0], [3.3, 2.78, 33.13], [0.42, 1.11, 32.29], [2.56, 4.37, 30.13], [1.11, 2.72, 29.21], [2.53, 1.03, 28.41]], "relaxed_positions_A": [[2.16, 1.24, 6.85], [4.32, 2.5, 10.46], [2.16, 3.75, 14.07], [2.16, 1.25, 17.6], [0.06, 2.45, 21.32], [0.08, 14.79, 24.95], [4.32, 4.99, 6.85], [2.15, 6.25, 10.46], [0.0, 7.5, 14.07], [0.0, 5.0, 17.6], [2.24, 6.18, 21.32], [2.32, 3.54, 25.07], [2.16, 8.74, 6.85], [4.32, 9.99, 10.46], [2.16, 11.24, 14.07], [2.16, 8.75, 17.6], [0.05, 9.91, 21.14], [0.15, 7.37, 25.04], [4.32, 12.49, 6.85], [2.15, 13.74, 10.46], [0.0, 14.99, 14.07], [0.0, 12.49, 17.6], [2.21, 13.7, 21.17], [2.22, 11.12, 24.58], [0.35, 14.54, 49.06], [3.26, 12.84, 48.27], [0.37, 11.19, 47.36], [2.55, 14.44, 45.17], [1.1, 12.76, 44.32], [2.58, 11.1, 43.46], [0.42, 14.43, 41.41], [3.27, 12.76, 40.57], [0.42, 11.1, 39.71], [2.58, 14.43, 37.66], [1.1, 12.76, 36.81], [2.58, 11.1, 35.95], [0.42, 14.43, 33.9], [3.27, 12.77, 33.05], [0.41, 11.1, 32.19], [2.59, 14.41, 30.08], [1.13, 12.73, 29.22], [2.56, 11.01, 28.44], [0.35, 9.54, 49.06], [3.26, 7.84, 48.27], [0.37, 6.19, 47.36], [2.55, 9.44, 45.17], [1.1, 7.76, 44.32], [2.58, 6.1, 43.46], [0.42, 9.43, 41.41], [3.27, 7.76, 40.57], [0.42, 6.1, 39.71], [2.58, 9.43, 37.66], [1.1, 7.76, 36.81], [2.58, 6.1, 35.95], [0.42, 9.43, 33.9], [3.27, 7.77, 33.06], [0.41, 6.1, 32.2], [2.57, 9.39, 30.17], [1.1, 7.74, 29.26], [2.51, 6.06, 28.41], [0.35, 4.54, 49.06], [3.26, 2.84, 48.27], [0.37, 1.19, 47.36], [2.55, 4.45, 45.17], [1.1, 2.77, 44.32], [2.58, 1.1, 43.46], [0.42, 4.44, 41.41], [3.27, 2.77, 40.57], [0.42, 1.1, 39.71], [2.58, 4.44, 37.66], [1.1, 2.77, 36.81], [2.58, 1.1, 35.95], [0.42, 4.44, 33.9], [3.27, 2.77, 33.05], [0.41, 1.1, 32.2], [2.55, 4.4, 30.1], [1.09, 2.73, 29.21], [2.52, 1.05, 28.37]], "largest_force_eV_per_A": 0.029}, "run_times": ["structure search with the learned potential PET-MAD and D3 (78 atoms): 94 s on 16 vCPUs (AMD EPYC).", "r²SCAN+rVV10 potentials and edges of a bulk crystal in our DFT code, 2 runs (1 to 3 atoms): 4 to 14 s each on 16 vCPUs (AMD EPYC, Intel Xeon).", "HSE06 band edges of a bulk crystal in our DFT code, 2 runs (1 to 3 atoms): 6 to 12 s each on 16 vCPUs (AMD EPYC).", "r²SCAN+rVV10 relaxation of a slab in our DFT code, 3 runs (24 to 78 atoms): 66 to 1,106 s each on 16 vCPUs (Intel Xeon).", "r²SCAN+rVV10 single point of a slab in our DFT code, 3 runs (24 to 78 atoms): 37 to 191 s each on 16 vCPUs (Intel Xeon)."]}